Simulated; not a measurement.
{"formula": "CaTi2O5", "space_group": "Pbam", "property": "effective masses", "method": {"name": "r²SCAN without spin–orbit coupling or phonons, as the bare bands' conductivity masses, averaged over each edge's carriers at 300 K", "program": "The DFT code and BoltzTraP2 26.3.1", "known_error": "In our tests against HSE06 with spin–orbit coupling, r²SCAN's mean masses were 8% off for the electrons of 12 semiconductors and 13% off for the holes of nine, which were mostly too light."}, "notes": ["A carrier's mass is the harmonic mean over directions.", "The distance to the next band is the least at one k-point, among the states within 0.1 eV of the edge.", "Coordinates of k are in the reciprocal axes of the conventional cell.", "The remaining notes are on the crystal's structure and ground state.", "In a wide-gap oxide of Ti, V, Nb, Ta, Mo or W, the gap in r²SCAN is typically 0 to 15% below the measured edge of absorption, by our tests."], "values": {"electron_mass_mₑ": 2.4, "electron_masses_by_direction_mₑ": {"along c": 0.91, "along a": 13, "along b": 15}, "electron_density_of_states_mass_mₑ": 3.7, "effective_density_of_conduction_states_at_300_K_per_cm3": 1.8e+20, "conduction_bottom_at": "Γ", "distance_to_the_next_conduction_band_eV": 0.0, "hole_mass_mₑ": 2.7, "hole_masses_by_direction_mₑ": {"along b": 1.7, "along c": 2.5, "along a": 10}, "hole_density_of_states_mass_mₑ": 8.4, "effective_density_of_valence_states_at_300_K_per_cm3": 6.1e+20, "valence_top_at": "zone-boundary point k = (0, 0.5, 0)", "distance_to_the_next_valence_band_eV": 0.0}, "structure": {"cell": {"a": 7.559, "b": 8.531, "c": 5.854}, "sites": [["Ca", "4g", 0.1362, 0.3353, 0], ["Ti", "4e", 0, 0, 0.2407], ["Ti", "4h", 0.1152, 0.6424, 0.5], ["O", "4f", 0, 0.5, 0.2871], ["O", "4g", 0.1566, 0.0564, 0], ["O", "4h", 0.1585, 0.0742, 0.5], ["O", "8i", 0.1046, 0.7946, 0.2606]], "relaxed_in": "r²SCAN", "starting_structure": "a guess, made by putting other elements into another crystal's structure, and relaxing or resizing it with learned potentials"}, "ground_state": {"method": "r²SCAN", "program": "dft", "energy_above_hull_meV_per_atom": 0, "magnetic_order": "none"}, "notes_on_the_results": {"notes": ["Two bands meet at the valence top."]}, "run_times": {"this_property": ["r²SCAN single point with band energies, 6 runs (32 atoms, 24 k-points): from 9 s (bands at 36 k-points) to 41 s (bands at 320 k-points) on 16 vCPUs (AMD EPYC), summing to 2.9 min.", "r²SCAN single point with band energies (32 atoms, 24 k-points, bands at 1 k-point): 12 s on 4 vCPUs (AMD EPYC).", "BoltzTraP2, band interpolation and Boltzmann transport (32 atoms, 12 bands, 732 irreducible k-points): 20 s on 4 vCPUs (AMD EPYC).", "Together these used 48 vCPU-minutes."]}}